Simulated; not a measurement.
{"formula": "Cs2NbCl6", "space_group": "I4/mmm", "property": "magnetic ground state among collinear orders", "method": {"name": "r²SCAN+rVV10", "program": "our DFT code", "known_error": "On insulators without a U in our tests, it told rightly whether a magnet has a net moment or is an antiferromagnet in 124 of 135, missed measured ordered moments by 0.4 μB on average, and gave an order to 9 of 22 that really have none. Its competing phases and elements may have used any of our builds. Put on one zero, their energies agreed within 0.13 meV per atom in nine of ten, but about one magnetic run in fifty ended in another state."}, "notes": ["The moments are spins alone, and a site's is that within a sphere whose radius is about 0.4 of its atom's shortest bond. That holds only a third to three quarters of a 4d or 5d ion's spin.", "Without a U, the gap in r²SCAN+rVV10 of a compound with moments on an open d shell can be several times too narrow."], "caution": "Some of these results are doubtful; see the notes after them.", "values": {"magnetic_order": "antiferromagnetic", "kind_of_order_is_decided_in_this_method": true, "net_moment_μB_per_formula_unit": 0.0, "site_moments_μB": {"Nb": [0.62, -0.62]}, "list_of_orders": [{"order": "spins opposed in half of the Nb–Nb pairs at 7.17 Å and all at 7.38 Å", "energy_meV_per_magnetic_atom": -2.8}, {"order": "the ground state's order (spins opposed in half of the Nb–Nb pairs at 7.17 Å and half at 7.38 Å)", "energy_meV_per_magnetic_atom": -1.7}, {"order": "parallel spins", "energy_meV_per_magnetic_atom": 0}, {"order": "spins opposed in all of the Nb–Nb pairs at 7.17 Å and none at 7.38 Å", "energy_meV_per_magnetic_atom": 0.3}]}, "structure": {"cell": {"a": 7.311, "c": 10.013}, "sites": [["Cs", "4d", 0, 0.5, 0.25], ["Nb", "2a", 0, 0, 0], ["Cl", "4e", 0, 0, 0.2401], ["Cl", "8h", 0.2357, 0.2357, 0]], "relaxed_in": "r²SCAN+rVV10", "starting_structure": "a guess, made by putting other elements into another crystal's structure, and relaxing or resizing it with learned potentials"}, "ground_state": {"method": "r²SCAN+rVV10", "program": "our DFT code", "energy_above_hull_meV_per_atom": 0}, "notes_on_the_results": {"notes": ["By their coarse meshes of k-points, the list's energies can be several meV off.", "An estimate puts this formula's other structure higher. It rests on a stored DFT result in VASP's r²SCAN+D3, shifted by a fit to the scale of our DFT code's r²SCAN+rVV10. Only the shift depends on a structure that a learned potential relaxed.", "Spins are opposed in half of the Nb–Nb pairs at 7.20 Å and in half at 7.31 Å. The spins form alternating (101) layers, 5.9 Å apart. With its spins parallel, the net moment is 1.00 μB per formula unit, which counts the spin outside the spheres too.", "This is the lowest state found from five collinear starts. The list's distances and energies, per Nb, are from rougher runs with fewer k-points, on the structure relaxed from parallel spins. With the two compared states relaxed and with the full k-points, this state lies 5.4 meV per Nb below parallel spins. The order that is lowest in the list ends 2.7 meV per Nb above this one. The list leaves out the state without moments, which lies at +370.", "In its magnetic order, a distortion strains the crystal by up to 0.5% and shifts atoms by up to 0.02 Å, which is averaged out in the structure that is given."]}}